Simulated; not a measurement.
{"subject": "Segregation of O to the Σ7 (111) twist boundary of Cu (fcc)", "series": ["Guests at the Σ7 (111) twist boundary of Cu (fcc), in which the guest changes", "O at the grain boundaries of Cu (fcc), in which the boundary changes", "O at the Σ7 (111) twist boundary of fcc metals, in which the host changes"], "method": "Plane-wave PAW r²SCAN, at a cutoff of 540 eV, with no spin–orbit coupling, zero-point energy or entropy. The periodic cell has 273 sites and one guest for every 1.16 nm² of the boundary, 11.6 Å from its images. Its size is fixed, and its second boundary, whose atoms are held, is 14.6 Å away. The learned potential PET-MAD proposed forms at the boundary from 104 starts. r²SCAN relaxed 7 of those forms, mostly the likeliest to be lowest. The perfect crystal, in a cell of 108 sites, was searched likewise. The starts had the guest both on sites and in holes, and an atom that it replaces goes to the perfect crystal. The boundary has more symmetry than the whole cell, so some of the forms that were relaxed may be near copies. Only the lowest of any that match is listed. A guest beside a vacancy wasn't tried, and a large one may lie lower there. Relaxations ran to 0.015 eV/Å, looser than the program's default, on 4 k-points with a Gaussian smearing of 0.25 eV. Each energy is a single point on 20 k-points, at a smearing of 0.15 eV, with a search for lower electronic states, extrapolated to no smearing. In those the program solves a few k-points and interpolates to the rest, which isn't its default, and the search's trials take a coarser mesh. The other cells' meshes are about as dense. The other methods are such single points on r²SCAN's lowest structures, scaled to their own volume of Cu: PBEsol (510 eV, lengths × 0.9964) and RPBE (510 eV, lengths × 1.0269). Neighbours are an element's atoms up to 1.25 times as far as its nearest. A segregation energy is a form's energy less that of the guest's lowest form in the perfect crystal, so a negative one means that the boundary binds it. Whether the guest would dissolve or precipitate isn't tested.", "known_errors": "In our tests on 14 cases in metals, twice the area moved the lowest segregation energy by 0.04 eV on average (6% of the mean size, and at most 0.20 eV), and the change in the work of separation by 0.05 eV on average (5% of the mean size, and at most 0.39 eV). Harder searches on other potentials found a form over 0.05 eV lower, in the bulk or at the boundary, in none of 40 random cases, and on the faces in 1 of 40.", "lab_check": "This sort missed its lab check, of segregation energies in metals. Differences between guests' enthalpies in one metal were off by 0.43 eV, or 139% of their measured size. The median of three of our higher-energy boundaries stood for a polycrystal. Ours is the lowest site's energy at 0 K, while a measurement is made hot, and averages over many sites.", "clean_boundary": {"method": "r²SCAN", "crystal": "fcc", "sigma": 7, "disorientation_deg": 38.21, "energy_J_m2": 0.41, "excess_volume_A": 0.11, "work_of_separation_J_m2": 2.73, "roomiest_hole_radius_A": 1.83, "roomiest_hole_radius_in_the_bulk_A": 1.79, "repeat_in_coincidence_cells": 1, "found_by": "A search of 3,445 trials on interatomic potentials, ranked by the learned PET-MAD, varied the grains' slide, the boundary's number of atoms and its repeat, at the crystal's composition. r²SCAN relaxed the lowest candidates, and this is the lowest of those that ended soundly, or the simplest that ties with it. Another form lies within 3% of its energy."}, "in_the_perfect_crystal": [{"form": "interstitial", "r²SCAN": {"nearest_site_of_the_clean_cell_A": 1.79, "guest_to_neighbours_A": {"Cu": [1.96, 1.96, 1.96, 1.96, 1.97, 1.97]}, "guest_Voronoi_volume_A3": 7.6, "largest_move_of_the_host_A": 0.18, "guest_Bader_charge_e": -1.17}}, {"form": "in place of Cu", "r²SCAN": {"site_without_the_guest": {"neighbours": "12 Cu at a mean 2.53 Å", "Voronoi_volume_A3": 11.4}, "guest_off_that_site_A": 0.98, "guest_to_neighbours_A": {"Cu": [2.0, 2.0, 2.0, 2.01]}, "guest_Voronoi_volume_A3": 10.8, "largest_move_of_the_host_A": 0.07, "guest_Bader_charge_e": -1.06, "above_the_lowest_eV": 0.28}}], "at_the_boundary": [{"form": "interstitial, on the plane", "r²SCAN": {"nearest_site_of_the_clean_cell_A": 1.81, "guest_to_neighbours_A": {"Cu": [1.99, 1.99, 1.99, 2.0, 2.0, 2.01]}, "guest_Voronoi_volume_A3": 8.3, "largest_move_of_the_host_A": 0.2, "guest_Bader_charge_e": -1.14, "segregation_energy_eV": -0.79}}, {"form": "interstitial, on the plane", "r²SCAN": {"nearest_site_of_the_clean_cell_A": 1.52, "guest_to_neighbours_A": {"Cu": [1.93, 1.94, 1.98, 2.01, 2.06, 2.11]}, "guest_Voronoi_volume_A3": 8.3, "largest_move_of_the_host_A": 0.45, "guest_Bader_charge_e": -1.14, "segregation_energy_eV": -0.53}}, {"form": "interstitial, on the plane", "r²SCAN": {"nearest_site_of_the_clean_cell_A": 1.59, "guest_to_neighbours_A": {"Cu": [1.95, 1.95, 2.0, 2.02, 2.02, 2.05]}, "guest_Voronoi_volume_A3": 8.2, "largest_move_of_the_host_A": 0.37, "guest_Bader_charge_e": -1.14, "segregation_energy_eV": -0.52}}, {"form": "interstitial, on the plane", "r²SCAN": {"nearest_site_of_the_clean_cell_A": 1.44, "guest_to_neighbours_A": {"Cu": [1.92, 1.93, 1.98, 2.02, 2.04, 2.14]}, "guest_Voronoi_volume_A3": 8.3, "largest_move_of_the_host_A": 0.5, "guest_Bader_charge_e": -1.14, "segregation_energy_eV": -0.47}}, {"form": "interstitial, on the plane", "r²SCAN": {"nearest_site_of_the_clean_cell_A": 1.69, "guest_to_neighbours_A": {"Cu": [1.94, 1.96, 1.97, 1.98, 2.01, 2.12]}, "guest_Voronoi_volume_A3": 8.0, "largest_move_of_the_host_A": 0.28, "guest_Bader_charge_e": -1.15, "segregation_energy_eV": -0.41}}], "lowest_form": {"segregation_energy_eV": {"r²SCAN": -0.79, "PBEsol": -0.81, "RPBE": -0.67}, "agreement": "The methods agree on the sign. In r²SCAN, PBEsol and RPBE the boundary binds the guest. They span 0.14 eV, or 17% of the largest."}, "cohesion": {"method": "The cell is parted at the weakest cut that was found for the clean boundary (others may be as weak) by 13 Å of vacuum, with a dipole correction, and relaxed. The change in the work of separation is the guest's energy on the faces less that in its lowest form at the boundary (Rice and Wang's measure), so a positive one strengthens it and a negative one embrittles it. This is ideal brittle parting, with no plasticity, and it matters only as far as the guest gathers there. r²SCAN relaxed 2 of the potential's forms on the faces.", "lab_check": "This sort passed its lab check, of the sign of a guest's effect on cohesion in metals. Most of those measurements are loose, and the size of the change is unchecked.", "with_the_guest_in_its_lowest_form_on_or_just_under_either_face": {"form": "added, 1.1 Å beyond the outermost plane of a face", "r²SCAN": {"guest_to_neighbours_A": {"Cu": [1.87, 1.87, 1.87]}, "largest_move_of_the_host_A": 0.16, "guest_Bader_charge_e": -1.01, "change_in_work_function_eV": 0.17, "segregation_energy_eV": -1.88}, "change_in_work_of_separation_eV_per_guest": {"r²SCAN": -1.1, "PBEsol": -1.21, "RPBE": -1.17}, "at_this_coverage": {"r²SCAN": {"J_m2": -0.15, "percent_of_the_clean_work": -5.6}}, "agreement": "The methods agree on the sign. In r²SCAN, PBEsol and RPBE it lowers the work of separation of the boundary. They span 0.11 eV, or 9% of the largest."}, "with_the_guest_left_where_that_cut_finds_it": "the same form"}, "structure": {"about": "The lowest form at the boundary, relaxed in r²SCAN, in Å, from the guest outwards. The boundary is normal to z.", "cell": [[10.034, 5.793, 0.0], [-10.034, 5.793, 0.0], [0.919, 1.847, 27.057]], "atoms": "O 0.00 0.00 0.00; Cu -1.06 1.17 -1.21; Cu -1.08 -1.16 1.20; Cu 1.55 -0.29 1.21; Cu 1.57 0.30 -1.20; Cu -0.49 -1.54 -1.19; Cu -0.51 1.54 1.18; Cu 0.94 -2.77 1.09; Cu 0.95 2.78 -1.09; Cu -2.89 -0.59 -1.08; Cu -2.91 0.59 1.09; Cu 1.94 2.26 1.09; Cu 1.95 -2.25 -1.09; Cu 0.47 -1.35 3.19; Cu 0.49 1.36 -3.19; Cu -1.43 -0.31 -3.18; Cu -1.45 0.32 3.18; Cu 0.97 -1.14 -3.18; Cu 0.95 1.15 3.19; Cu 3.36 -1.92 1.05; Cu -3.37 1.92 -1.04; Cu 3.37 1.92 -1.04; Cu -3.38 -1.91 1.05; Cu -1.41 3.62 -1.07; Cu -1.42 -3.62 1.07; Cu 0.01 -3.91 -1.04; Cu 3.85 0.62 1.07; Cu -0.01 3.91 1.05; Cu 3.87 -0.62 -1.06; Cu -2.45 -3.07 -1.06; Cu -2.46 3.08 1.06; Cu -1.93 2.21 -3.18; Cu -1.95 -2.20 3.18; Cu 2.90 -0.52 3.18; Cu 2.91 0.53 -3.17; Cu -0.96 -2.82 -3.17; Cu -0.98 2.83 3.16; Cu 2.38 -2.98 3.15; Cu -0.01 -3.82 3.16; Cu 2.40 2.99 -3.15; Cu 0.01 3.83 -3.16; Cu -3.81 0.54 -3.15; Cu -3.82 -0.53 3.16; Cu -3.33 -1.95 -3.16; Cu 3.33 1.96 3.16; Cu 3.35 -1.95 -3.16; Cu 1.43 -3.61 -3.15; Cu -3.35 1.96 3.16; Cu 1.41 3.62 3.15; Cu 0.01 -0.03 -5.23; Cu -0.01 0.04 5.24; Cu 0.48 -5.19 1.07; Cu 0.50 5.20 -1.07; Cu -4.75 -2.21 -1.07; Cu 4.25 3.07 1.07; Cu 4.27 -3.06 -1.07; Cu -4.77 2.21 1.08; Cu -5.26 0.32 -1.13; Cu -5.29 -0.31 1.14; Cu -0.48 2.46 -5.23; Cu -0.49 -2.44 5.24; Cu 1.91 -1.61 5.24; Cu -2.38 0.80 -5.23; Cu 1.92 1.63 -5.23; Cu -2.40 -0.79 5.23; Cu -1.90 -1.69 -5.23; Cu 2.40 -0.85 -5.23; Cu 2.38 0.87 5.24; Cu 0.48 -2.51 -5.23; Cu -1.92 1.70 5.23; Cu 0.47 2.53 5.23; Cu 5.68 -1.03 1.12; Cu 5.70 1.03 -1.12; Cu 4.77 -2.18 3.15; Cu -4.31 3.01 -3.15; Cu -4.33 -2.99 3.16; Cu 4.79 2.20 -3.15; Cu 5.25 0.32 3.17; Cu 5.27 -0.31 -3.17; Cu -0.46 -5.28 -3.15; Cu -0.48 5.29 3.16; Cu 6.26 1.44 1.13; Cu 6.28 -1.43 -1.12; Cu -5.71 -1.12 -3.17; Cu -5.73 1.13 3.17; Cu 1.42 -4.09 5.22; Cu 1.44 4.10 -5.22; Cu -4.29 -0.85 -5.22; Cu -2.87 3.29 -5.23; Cu -2.89 -3.27 5.23; Cu 4.30 -0.79 5.23; Cu 4.32 0.81 -5.22; Cu 2.87 -3.33 -5.22; Cu -4.31 0.87 5.23; Cu 2.85 3.35 5.23; Cu -1.42 -4.17 -5.22; Cu -1.44 4.19 5.23; Cu -6.22 1.36 -3.17; Cu -6.24 -1.35 3.17; Cu 3.81 -3.27 5.22; Cu -0.95 4.93 -5.22; Cu -4.77 1.63 -5.22; Cu -4.79 -1.61 5.22; Cu 4.76 1.70 5.23; Cu -3.81 -3.33 -5.22; Cu 4.78 -1.68 -5.22; Cu 0.97 -4.99 -5.22; Cu -3.83 3.35 5.23; Cu 0.95 5.01 5.22; Cu -7.09 -1.43 -1.12; Cu -7.11 1.44 1.12; Cu -0.95 1.08 -7.29; Cu 1.44 0.25 -7.29; Cu -0.47 -1.41 -7.29; Cu 1.42 -0.23 7.30; Cu -0.97 -1.05 7.30; Cu -0.49 1.43 7.29; Cu -7.69 1.02 -1.12; Cu 0.94 -2.71 7.29; Cu 0.97 2.73 -7.29; Cu -2.86 -0.58 -7.28; Cu -7.71 -1.02 1.12; Cu 1.92 -2.23 -7.29; Cu -2.88 0.61 7.29; Cu 1.90 2.26 7.30; Cu 7.14 -1.35 3.18; Cu 7.16 1.36 -3.17; Cu 8.10 -0.31 1.14; Cu 8.13 0.31 -1.13; Cu -1.43 3.56 -7.29; Cu -3.34 1.90 -7.29; Cu -1.45 -3.54 7.30; Cu 3.34 -1.88 7.29; Cu -3.35 -1.88 7.29; Cu 3.36 1.90 -7.29; Cu 3.81 0.60 7.29; Cu 3.83 -0.58 -7.28; Cu -2.38 -3.06 -7.29; Cu 0.01 -3.89 -7.28; Cu -2.40 3.09 7.29; Cu -0.01 3.92 7.29; Cu 7.64 1.13 3.18; Cu 7.66 -1.12 -3.17; Cu -6.68 -0.03 -5.23; Cu -6.20 -2.51 -5.22; Cu 6.68 0.04 5.24; Cu 6.70 -0.03 -5.23; Cu -6.70 0.04 5.23; Cu -8.11 -0.32 -3.16; Cu -8.13 0.33 3.17; Cu -5.25 0.25 -7.28; Cu -4.77 -2.23 -7.28; Cu 4.31 -3.06 -7.28; Cu -5.27 -0.23 7.29; Cu 2.40 -4.72 -7.28; Cu 4.29 3.08 7.29; Cu -4.79 2.26 7.29; Cu 2.38 4.74 7.29; Cu 5.73 -1.06 7.30; Cu 5.74 1.08 -7.28; Cu -1.42 -0.31 -9.34; Cu 0.49 1.36 -9.35; Cu -1.45 0.34 9.34; Cu 0.94 1.15 9.35; Cu 0.96 -1.13 -9.35; Cu 0.47 -1.34 9.37; Cu 6.20 1.43 7.29; Cu 6.22 -1.41 -7.28; Cu -1.90 2.18 -9.35; Cu 2.88 0.52 -9.34; Cu 2.85 -0.49 9.36; Cu -0.94 -2.79 -9.35; Cu -1.92 -2.14 9.37; Cu -0.95 2.82 9.34; Cu 2.39 -2.97 9.34; Cu 0.01 3.84 -9.34; Cu -0.03 -3.80 9.36; Cu 2.41 3.00 -9.34; Cu -3.81 0.52 -9.34; Cu -3.33 -1.96 -9.34; Cu 3.36 -1.96 -9.34; Cu -3.83 -0.49 9.36; Cu 1.45 -3.61 -9.35; Cu 3.32 1.99 9.36; Cu -3.37 1.99 9.36; Cu 1.43 3.65 9.37; Cu -7.16 -1.41 -7.28; Cu -7.18 1.43 7.28; Cu 9.07 0.88 5.23; Cu 5.24 0.34 9.34; Cu 5.27 -0.30 -9.34; Cu 4.79 2.18 -9.35; Cu 4.77 -2.14 9.37; Cu -2.85 -4.44 -9.35; Cu -0.47 -5.27 -9.34; Cu -2.87 4.46 9.37; Cu -0.49 5.30 9.36; Cu 8.11 -0.23 7.29; Cu 8.13 0.25 -7.29; Cu -5.72 -1.13 -9.35; Cu -5.75 1.15 9.35; Cu -6.20 1.36 -9.34; Cu -6.22 -1.34 9.36; Cu 5.73 2.82 9.34; Cu 5.75 -2.79 -9.34; Cu -0.07 0.03 11.39; Cu 0.01 -0.01 -11.40; Cu -1.91 1.78 11.37; Cu -2.39 0.79 -11.39; Cu -1.89 -1.69 -11.39; Cu 0.52 2.50 11.39; Cu 1.92 1.62 -11.41; Cu -0.46 2.47 -11.41; Cu 2.39 -0.86 -11.41; Cu 0.50 -2.52 -11.42; Cu -2.43 -0.73 11.43; Cu 1.95 -1.59 11.44; Cu 2.36 0.87 11.44; Cu -0.49 -2.41 11.46; Cu -9.55 -0.58 -7.28; Cu -9.57 0.61 7.29; Cu 7.63 1.15 9.35; Cu 7.65 -1.13 -9.35; Cu 1.43 -4.01 11.37; Cu 4.30 0.79 -11.39; Cu -2.85 3.27 -11.42; Cu 4.26 -0.73 11.43; Cu -4.30 -0.86 -11.41; Cu -1.42 -4.17 -11.41; Cu 2.89 -3.33 -11.41; Cu -4.33 0.87 11.44; Cu -1.40 4.21 11.44; Cu 2.86 3.38 11.46; Cu -8.11 -0.31 -9.34; Cu -8.14 0.34 9.34; Cu 4.78 1.78 11.37; Cu -4.77 1.62 -11.41; Cu 4.80 -1.69 -11.39; Cu 0.96 -5.00 -11.39; Cu -3.80 -3.33 -11.42; Cu -4.74 -1.59 11.44; Cu 0.92 5.06 11.43; Cu -3.83 3.38 11.46; Cu 6.62 0.03 11.39; Cu -6.17 2.50 11.39; Cu -6.68 -0.02 -11.39; Cu 6.70 -0.01 -11.40; Cu -6.19 -2.52 -11.42; Cu -6.76 0.03 11.39; Cu -0.42 -1.36 -13.44; Cu -1.00 1.11 -13.44; Cu 1.43 0.26 -13.49; Cu 7.21 2.50 11.39; Cu -2.85 -0.65 -13.42; Cu 1.02 2.72 -13.49; Cu 1.93 -2.25 -13.51; Cu 3.84 -0.65 -13.42; Cu 3.33 1.87 -13.48; Cu -3.36 1.87 -13.48; Cu -2.33 -3.07 -13.49; Cu -1.42 3.55 -13.51; Cu -0.01 -3.92 -13.48; Cu -8.58 -1.69 -11.39; Cu 2.34 -4.68 -13.44; Cu -5.26 0.26 -13.49; Cu -4.76 -2.25 -13.51; Cu 4.36 -3.07 -13.49; Cu 9.08 -0.86 -11.41; Cu 9.05 0.87 11.44; Cu 5.69 1.11 -13.44; Cu -1.92 -5.53 -13.49; Cu 6.27 -1.36 -13.44; Cu -7.10 -1.36 -13.44; Cu -9.54 -0.65 -13.42"}, "run_times": ["relaxations with the learned potential PET-MAD, which propose the guest's sites, 4 runs (108 to 273 atoms): 90 to 1,279 s each on 16 vCPUs (AMD EPYC, Intel Xeon).", "r²SCAN relaxation, 4 runs (108 to 109 atoms): 102 to 119 s each on 8 vCPUs (AMD EPYC).", "r²SCAN single point, with a search for lower electronic states, in the DFT code, 3 runs (108 to 109 atoms): 39 to 44 s each on one H200.", "PBEsol stresses of the perfect crystal, for its lattice, in the DFT code (1 atoms): 4 s on 16 vCPUs (AMD EPYC).", "PBEsol single point, with a search for lower electronic states, in the DFT code, 2 runs (108 to 109 atoms): 24 to 27 s each on one H200.", "RPBE stresses of the perfect crystal, for its lattice, in the DFT code (1 atoms): 5 s on 16 vCPUs (AMD EPYC).", "RPBE single point, with a search for lower electronic states, in the DFT code, 2 runs (108 to 109 atoms): 30 s each on one H200.", "r²SCAN relaxation, 12 runs (273 to 274 atoms): 318 to 1,260 s each on 32 vCPUs (AMD EPYC 9755, Intel Xeon).", "r²SCAN single point, with a search for lower electronic states, in the DFT code (273 atoms): 2,788 s on 32 vCPUs (Intel Xeon).", "r²SCAN single point, with a search for lower electronic states, in the DFT code, 9 runs (273 to 274 atoms): 103 to 171 s each on one H100.", "PBEsol single point, with a search for lower electronic states, in the DFT code, 4 runs (273 to 274 atoms): 63 to 89 s each on one H100.", "RPBE single point, with a search for lower electronic states, in the DFT code, 4 runs (273 to 274 atoms): 63 to 99 s each on one H100.", "r²SCAN relaxation, 4 runs (273 to 274 atoms): 26 to 41 s each on one H100."]}